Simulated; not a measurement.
{"step": "CH2C(CH)CH2* → CH2C(C)CH2* + H*", "face": "Ru(10-15)", "method": "r²SCAN+rVV10 single points in two plane-wave PAW programs, our DFT code and VASP 6.6.1 (at 600 eV, mostly on its GW or hard potentials, with real-space projectors and from a rough start in RPBE), on a saddle and the minima on its two sides, as rev-vdW-DF2 made them from a learned potential's path. They share the slab of 80 atoms, the k-mesh and the smearing. Both values are without spin, so that they can be compared. rev-vdW-DF2 found no moment at the saddle, though r²SCAN may have a lower, magnetic state. The minima needn't be the lowest states of the reactants and products, and a star marks what is adsorbed. This tests the programs, and says nothing of the functional's own error.", "bonded": {"before": "C to 3 Ru; H to 1 Ru; C to 2 Ru; C to 1 Ru (×2)", "top": "C to 3 Ru; H to 1 Ru; C to 2 Ru; C to 1 Ru (×2)", "after": "C to 3 Ru; H to 3 Ru; C to 2 Ru; C to 1 Ru (×2)"}, "top_above_the_minimum_before_it_eV": {"our DFT code": 0.023, "VASP": 0.022, "difference": "0.001 eV, of values near zero"}, "top_above_the_minimum_after_it_eV": {"our DFT code": 0.796, "VASP": 0.798, "difference": "0.002 eV, 0.3% of their mean size"}, "run_times": ["r²SCAN+rVV10 single point on a slab in our DFT code, with a search for lower electronic states, 3 runs (89 atoms): 221 to 497 s each on 16 vCPUs (AMD EPYC, Intel Xeon)."]}